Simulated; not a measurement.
{"material": "Aea2 Si₂CN₄(100) on Pca2₁ HfO₂(110)", "family": "junctions of semiconductors and insulators", "design": {"substrate": "HfO2 Pca2_1", "film": "Si2CN4", "fit": 1}, "method": "One abrupt interface between two stoichiometric slabs in vacuum, at 0 K, with the film strained to the substrate. Indices are on the axes of each space group's standard setting. Each crystal was relaxed beforehand in r²SCAN+rVV10 in VASP. The learned potential PET-MAD ranked its faces and endings, and with D3 chose the arrangement, and but for magnetic metals and some other magnets set the film's thinning and inner displacements and each slab's far face, which DFT holds as they are. r²SCAN+rVV10 in our DFT code (PAW, 480 eV, dipole correction) relaxed up to 6 Å on each side of the interface, and the same atoms of each slab alone, for up to three pairs of endings. The values are those of the pair with the highest work of separation less the cost of its two cuts, which is the potential's less what the bare slabs gain in DFT. Band edges are those of the unstrained bulk crystals in HSE06, plus any spin–orbit shift from r²SCAN in VASP, lined up by the atoms' potentials in each slab's middle, and followed to the interface along any field there.", "check_against_measurements": {"summary": "The valence offsets were compared with published measurements on 103 pairs, whatever face was measured, and the conduction offsets on 40, many of them derived from measured gaps. They were 0.91 and 0.93 eV off (root mean square). Half of the valence offsets were within 0.38 eV, but 19 missed by over 1 eV, and the worst by 3.9 eV. Sorted afterwards, those with a face that is said to be made neutral by a partly filled plane, or with a warning of a field, did no better than predicting no change, and those with a gap of over 6 eV were about 1.2 eV off. The work and the dipole are unchecked. About a fifth of the library was added after this comparison: most of its magnets, ordered alloys and semimetals, every crystal of over 24 atoms, and those with Pr, Nd or a noble gas.", "properties": {"valence offset": {"bar": "missed, with a mean error in a change of 0.92 eV, against a bar of 0.35 and 1.76 for predicting no change", "least_change_taken_as_resolved": "0.95 eV"}, "conduction offset": {"bar": "missed, with a mean error in a change of 0.70 eV, against a bar of 0.35 and 1.42 for predicting no change", "least_change_taken_as_resolved": "0.95 eV"}}}, "known_limit": "Our DFT code often warns that a k-mesh, which is shifted off Γ, lacks the crystal's symmetry. For 107 bulk crystals with that warning, the HSE06 gaps were within 0.1 eV of VASP's. Its effect on the slabs is untested.", "warnings": ["Nothing tests how far the two crystals would react in time, or whether this interface could be grown. Other faces, endings or oxygen contents can give very different values."], "caution": "Some of these results are doubtful; see the notes after them.", "substrate": {"formula": "HfO2", "space_group": "Pca2_1", "lattice_lengths_A": [5.223, 5.015, 5.037], "face": "(110)", "cells_in_the_ending": 1, "outer_planes_before_relaxing": "HfO₃, Hf at 0.4 Å, O at 0.9 Å, O at 1.3 Å", "on_the_relaxed_bare_face": "each element's outermost atom lies at a depth of 0.0 Å for O and 0.4 Å for Hf", "hse06_gap_eV": 6.04, "r2scan_rvv10_gap_without_spin_orbit_coupling_eV": 4.95, "spin_orbit_coupling_included": true, "bare_ionisation_energy_eV": 7.11, "bare_electron_affinity_eV": 1.07}, "film": {"formula": "Si2CN4", "space_group": "Aea2", "lattice_lengths_A": [5.447, 13.937, 4.835], "face": "(100)", "cells_in_the_ending": 1, "outer_planes_before_relaxing": "SiN, CN₂ at 0.7 Å, SiN at 1.3 Å, SiN at 2.8 Å", "on_the_relaxed_bare_face": "each element's outermost atom lies at a depth of 0.0 Å for N, 0.6 Å for Si and 0.7 Å for C", "note": "The lattice lengths are the unstrained crystal's, and the bare levels the strained film's.", "hse06_gap_eV": 5.77, "r2scan_rvv10_gap_without_spin_orbit_coupling_eV": 4.9, "spin_orbit_coupling_included": false, "bare_ionisation_energy_eV": 7.94, "bare_electron_affinity_eV": 2.17}, "fit": "2 cells of Si₂CN₄(100) on 2 of HfO₂(110), with [001] along [001], in 72.9 Å² and 218 atoms; the film is strained by +4.2% and +3.9% in the plane and −2.7% along its normal", "values": {"valence_offset_eV": 0.94, "conduction_offset_eV": 0.67, "work_of_separation_J_per_m2": 2.02, "shortest_distance_across_A": 1.63, "interface_dipole_eV": 1.77, "alignment": "staggered (type II), with the lower conduction edge in HfO₂ and the higher valence edge in Si₂CN₄"}, "standard_errors": {}, "definitions": {"valence_offset_eV": "The film's valence edge less the substrate's.", "conduction_offset_eV": "The film's conduction edge less the substrate's.", "work_of_separation_J_per_m2": "The energy to part the interface into two relaxed slabs, with the film still strained.", "shortest_distance_across_A": "The shortest distance between an atom of the substrate and one of the film.", "interface_dipole_eV": "How far joining raises the film's levels against the substrate's, from where a common vacuum level puts them."}, "search": ["the learned potential PET-MAD, with D3's dispersion, relaxed 64 placings of 2 pairs of endings, and has a work of separation of 2.06 J/m² for this one", "HfO₂ ends, before relaxing and in one cell of its face, in HfO₃, Hf at 0.4 Å, O at 0.9 Å, O at 1.3 Å", "Si₂CN₄ ends, before relaxing and in one cell of its face, in SiN, CN₂ at 0.7 Å, SiN at 1.3 Å, SiN at 2.8 Å"], "other_endings": ["in the same DFT with HfO₂ ending in O, Hf₂O at 0.6 Å, O₂ at 0.9 Å, HfO₃ at 2.4 Å, which ranks 0.32 J/m² behind: valence offset +0.47 eV, conduction offset +0.20 eV, dipole +1.24 eV and work of separation 1.83 J/m², with a bare ionisation energy of 7.17 eV for HfO₂ and Si–O nearest across (its joined cell's furthest atom, of O, moved 1.21 Å; less sure, for a rearranged joined cell)"], "bonding": "shortest distance across 1.63 Å (Si–O, the film's atom first); contacts within 1.17 times their covalent radii and 0.7 Å of both atoms' shortest: Si–O 2.7 per nm² at 1.63–1.64 Å, N–Hf 4.1 per nm² at 2.17–2.40 Å, C–Hf 1.4 per nm² at 2.89 Å", "structure": {"cell_A": [[5.037, 0.0, 0.0], [0.0, 14.481, 0.0], [0.0, 0.0, 50.4]], "symbols": "O O O Hf Hf O O Hf Hf O O O O O O Hf Hf O O Hf Hf O O O O O O Hf Hf O O Hf Hf O O O O O O Hf Hf O O Hf Hf O O O O O O Hf Hf O O Hf Hf O O O O O O Hf Hf O O Hf Hf O O O O O O Hf Hf O O Hf Hf O O O O O O Hf Hf O O Hf Hf O O O O O O Hf Hf O O Hf Hf O O O O O O Hf Hf O O Hf Hf O O O N Si N C N Si N N Si N C N Si N N Si N C N Si N N Si N C N Si N N Si N C N Si N N Si N C N Si N N Si N C N Si N N Si N C N Si N N Si N C N Si N N Si N C N Si N N Si N C N Si N N Si N C N Si N N Si N C N Si N N Si N C N Si N", "substrate_atoms": 120, "positions_from_the_learned_potential_A": [[1.21, 3.31, 7.43], [3.4, 0.47, 7.46], [3.82, 3.24, 7.6], [0.03, 4.9, 7.87], [4.98, 1.58, 7.91], [0.85, 6.81, 7.95], [3.27, 5.32, 8.76], [2.53, 3.36, 9.18], [2.54, 7.16, 9.2], [1.27, 1.67, 9.53], [0.75, 4.51, 9.63], [3.82, 1.63, 9.64], [1.26, 6.79, 11.0], [3.22, 3.94, 11.05], [3.78, 6.7, 11.15], [0.02, 1.24, 11.32], [5.02, 5.04, 11.46], [0.7, 3.07, 11.91], [3.21, 1.58, 12.36], [2.52, 6.87, 12.86], [2.52, 3.38, 12.99], [1.26, 5.2, 13.14], [0.69, 0.69, 13.21], [3.78, 5.09, 13.25], [1.26, 3.04, 14.65], [3.21, 0.19, 14.69], [3.78, 2.92, 14.76], [0.0, 4.74, 14.91], [0.0, 1.25, 15.04], [0.69, 6.54, 15.54], [3.21, 5.05, 15.98], [2.52, 3.11, 16.48], [2.52, 6.85, 16.61], [1.26, 1.43, 16.75], [0.69, 4.16, 16.83], [3.78, 1.32, 16.86], [1.26, 6.51, 18.27], [3.21, 3.67, 18.31], [3.78, 6.39, 18.38], [0.0, 0.98, 18.53], [0.0, 4.72, 18.65], [0.7, 2.77, 19.18], [3.22, 1.28, 19.58], [2.53, 6.62, 20.09], [2.53, 3.07, 20.23], [1.3, 4.93, 20.31], [0.74, 0.43, 20.48], [3.82, 4.76, 20.48], [1.36, 2.9, 22.02], [3.41, 7.01, 21.88], [3.89, 2.61, 21.95], [0.05, 4.5, 22.07], [0.09, 0.99, 22.35], [0.89, 6.19, 22.75], [3.56, 4.75, 23.37], [2.82, 2.7, 23.77], [2.63, 6.58, 23.72], [1.44, 1.16, 23.86], [1.39, 3.98, 24.59], [3.89, 0.9, 24.04], [1.21, 10.55, 7.43], [3.4, 7.71, 7.46], [3.82, 10.48, 7.6], [0.03, 12.14, 7.87], [4.98, 8.82, 7.91], [0.85, 14.05, 7.95], [3.27, 12.56, 8.76], [2.53, 10.6, 9.18], [2.54, 14.4, 9.2], [1.27, 8.91, 9.53], [0.75, 11.75, 9.63], [3.82, 8.87, 9.64], [1.26, 14.03, 11.0], [3.22, 11.18, 11.05], [3.78, 13.94, 11.15], [0.02, 8.48, 11.32], [5.02, 12.28, 11.46], [0.7, 10.31, 11.91], [3.21, 8.82, 12.36], [2.52, 14.11, 12.86], [2.52, 10.62, 12.99], [1.26, 12.44, 13.14], [0.69, 7.93, 13.21], [3.78, 12.33, 13.25], [1.26, 10.28, 14.65], [3.21, 7.43, 14.69], [3.78, 10.16, 14.76], [0.0, 11.99, 14.91], [0.0, 8.49, 15.04], [0.69, 13.79, 15.54], [3.21, 12.29, 15.98], [2.52, 10.35, 16.48], [2.52, 14.09, 16.61], [1.26, 8.67, 16.75], [0.69, 11.4, 16.83], [3.78, 8.56, 16.86], [1.26, 13.75, 18.27], [3.21, 10.91, 18.31], [3.78, 13.63, 18.38], [0.0, 8.22, 18.53], [0.0, 11.96, 18.65], [0.7, 10.02, 19.17], [3.23, 8.54, 19.58], [2.5, 13.8, 20.05], [2.48, 10.32, 20.26], [1.23, 12.15, 20.38], [0.8, 7.73, 20.49], [3.77, 12.02, 20.5], [1.28, 10.13, 22.1], [3.24, 14.35, 21.85], [3.8, 9.82, 21.92], [4.91, 11.69, 22.2], [0.09, 8.22, 22.38], [0.64, 13.44, 22.88], [2.97, 12.01, 23.16], [2.7, 9.95, 23.78], [2.55, 13.91, 23.64], [1.45, 8.32, 23.86], [4.72, 10.86, 24.3], [3.86, 8.2, 24.09], [1.6, 3.17, 42.97], [0.17, 2.67, 42.38], [4.72, 1.07, 42.32], [4.83, 14.33, 42.26], [2.34, 5.89, 42.17], [2.4, 4.16, 41.89], [4.12, 3.8, 41.64], [1.59, 3.87, 40.32], [4.93, 4.31, 40.14], [4.76, 6.0, 39.83], [2.26, 14.44, 39.67], [2.24, 1.17, 39.51], [2.41, 2.86, 39.15], [4.11, 3.28, 38.98], [1.6, 3.27, 37.66], [4.93, 2.86, 37.49], [4.74, 1.16, 37.17], [4.76, 14.44, 37.0], [2.22, 6.0, 36.83], [2.41, 4.31, 36.5], [4.13, 3.9, 36.33], [1.6, 3.91, 35.0], [4.93, 4.31, 34.84], [4.74, 6.01, 34.52], [2.24, 14.45, 34.35], [2.21, 1.16, 34.18], [2.41, 2.86, 33.85], [4.12, 3.27, 33.68], [1.6, 3.27, 32.36], [4.93, 2.86, 32.19], [4.74, 1.16, 31.87], [4.76, 14.44, 31.7], [2.22, 6.0, 31.53], [2.41, 4.31, 31.2], [4.13, 3.9, 31.04], [1.54, 3.89, 29.74], [4.87, 4.26, 29.5], [4.71, 5.95, 29.1], [2.23, 14.41, 29.08], [2.13, 1.13, 28.97], [2.26, 2.81, 28.6], [3.97, 3.19, 28.4], [1.3, 3.23, 27.17], [4.7, 2.61, 26.91], [4.84, 0.83, 26.79], [5.01, 14.16, 26.42], [2.43, 5.93, 26.02], [2.2, 4.11, 26.0], [3.64, 3.21, 25.71], [4.12, 10.41, 42.97], [2.69, 9.91, 42.38], [2.2, 8.31, 42.32], [2.31, 7.09, 42.26], [4.86, 13.13, 42.17], [4.92, 11.4, 41.89], [1.6, 11.04, 41.64], [4.11, 11.12, 40.32], [2.41, 11.55, 40.14], [2.24, 13.24, 39.83], [4.78, 7.2, 39.67], [4.76, 8.41, 39.51], [4.93, 10.1, 39.15], [1.6, 10.52, 38.98], [4.12, 10.51, 37.66], [2.41, 10.1, 37.49], [2.22, 8.4, 37.17], [2.24, 7.2, 37.0], [4.74, 13.24, 36.83], [4.93, 11.55, 36.5], [1.61, 11.14, 36.33], [4.12, 11.15, 35.0], [2.41, 11.55, 34.84], [2.22, 13.25, 34.52], [4.76, 7.21, 34.35], [4.73, 8.4, 34.18], [4.93, 10.1, 33.85], [1.6, 10.51, 33.68], [4.12, 10.51, 32.36], [2.41, 10.1, 32.19], [2.22, 8.4, 31.87], [2.24, 7.2, 31.7], [4.74, 13.24, 31.53], [4.93, 11.55, 31.2], [1.61, 11.14, 31.04], [4.18, 11.12, 29.69], [2.47, 11.53, 29.56], [2.28, 13.2, 29.18], [4.82, 7.16, 29.06], [4.89, 8.38, 29.01], [0.03, 10.05, 28.58], [1.73, 10.47, 28.41], [4.32, 10.36, 27.04], [2.62, 9.96, 27.0], [2.48, 8.17, 27.0], [2.45, 7.05, 26.59], [0.16, 13.0, 26.03], [0.24, 11.23, 25.79], [1.87, 10.66, 25.67]], "relaxed_positions_A": [[1.21, 3.31, 7.43], [3.4, 0.47, 7.46], [3.82, 3.24, 7.6], [0.03, 4.9, 7.87], [4.98, 1.58, 7.91], [0.85, 6.81, 7.95], [3.27, 5.32, 8.76], [2.53, 3.36, 9.18], [2.54, 7.16, 9.2], [1.27, 1.67, 9.53], [0.75, 4.51, 9.63], [3.82, 1.63, 9.64], [1.26, 6.79, 11.0], [3.22, 3.94, 11.05], [3.78, 6.7, 11.15], [0.02, 1.24, 11.32], [5.02, 5.04, 11.46], [0.7, 3.07, 11.91], [3.21, 1.58, 12.36], [2.52, 6.87, 12.86], [2.52, 3.38, 12.99], [1.26, 5.2, 13.14], [0.69, 0.69, 13.21], [3.78, 5.09, 13.25], [1.26, 3.04, 14.65], [3.21, 0.19, 14.69], [3.78, 2.92, 14.76], [0.0, 4.74, 14.91], [0.0, 1.25, 15.04], [0.69, 6.54, 15.54], [3.21, 5.05, 15.98], [2.52, 3.11, 16.48], [2.52, 6.85, 16.61], [1.26, 1.43, 16.75], [0.69, 4.16, 16.83], [3.78, 1.32, 16.86], [1.26, 6.51, 18.27], [3.21, 3.67, 18.31], [3.78, 6.39, 18.38], [0.0, 0.98, 18.53], [0.0, 4.72, 18.65], [0.69, 2.77, 19.19], [3.21, 1.28, 19.57], [2.53, 6.61, 20.1], [2.53, 3.07, 20.23], [1.3, 4.92, 20.31], [0.73, 0.41, 20.47], [3.81, 4.76, 20.48], [1.36, 2.9, 22.01], [3.4, 7.01, 21.88], [3.89, 2.6, 21.94], [0.05, 4.5, 22.07], [0.09, 0.97, 22.34], [0.89, 6.19, 22.74], [3.56, 4.75, 23.35], [2.81, 2.7, 23.76], [2.62, 6.57, 23.74], [1.44, 1.15, 23.84], [1.39, 4.0, 24.58], [3.89, 0.9, 24.03], [1.21, 10.55, 7.43], [3.4, 7.71, 7.46], [3.82, 10.48, 7.6], [0.03, 12.14, 7.87], [4.98, 8.82, 7.91], [0.85, 14.05, 7.95], [3.27, 12.56, 8.76], [2.53, 10.6, 9.18], [2.54, 14.4, 9.2], [1.27, 8.91, 9.53], [0.75, 11.75, 9.63], [3.82, 8.87, 9.64], [1.26, 14.03, 11.0], [3.22, 11.18, 11.05], [3.78, 13.94, 11.15], [0.02, 8.48, 11.32], [5.02, 12.28, 11.46], [0.7, 10.31, 11.91], [3.21, 8.82, 12.36], [2.52, 14.11, 12.86], [2.52, 10.62, 12.99], [1.26, 12.44, 13.14], [0.69, 7.93, 13.21], [3.78, 12.33, 13.25], [1.26, 10.28, 14.65], [3.21, 7.43, 14.69], [3.78, 10.16, 14.76], [0.0, 11.99, 14.91], [0.0, 8.49, 15.04], [0.69, 13.79, 15.54], [3.21, 12.29, 15.98], [2.52, 10.35, 16.48], [2.52, 14.09, 16.61], [1.26, 8.67, 16.75], [0.69, 11.4, 16.83], [3.78, 8.56, 16.86], [1.26, 13.75, 18.27], [3.21, 10.91, 18.31], [3.78, 13.63, 18.38], [0.0, 8.22, 18.53], [0.0, 11.96, 18.65], [0.69, 10.02, 19.17], [3.22, 8.54, 19.57], [2.5, 13.8, 20.06], [2.49, 10.32, 20.26], [1.23, 12.15, 20.37], [0.78, 7.71, 20.48], [3.77, 12.02, 20.5], [1.28, 10.12, 22.09], [3.24, 14.35, 21.85], [3.8, 9.81, 21.91], [4.91, 11.69, 22.2], [0.08, 8.22, 22.38], [0.64, 13.43, 22.87], [2.96, 12.01, 23.13], [2.68, 9.94, 23.78], [2.55, 13.9, 23.65], [1.45, 8.32, 23.86], [4.7, 10.84, 24.29], [3.86, 8.18, 24.08], [1.57, 3.15, 42.96], [0.15, 2.66, 42.37], [4.7, 1.06, 42.31], [4.8, 14.31, 42.25], [2.32, 5.88, 42.16], [2.38, 4.14, 41.88], [4.09, 3.78, 41.63], [1.57, 3.86, 40.31], [4.9, 4.3, 40.13], [4.74, 5.98, 39.82], [2.24, 14.43, 39.66], [2.22, 1.15, 39.5], [2.39, 2.85, 39.14], [4.09, 3.26, 38.97], [1.58, 3.25, 37.65], [4.91, 2.84, 37.48], [4.71, 1.15, 37.16], [4.73, 14.43, 36.99], [2.2, 5.99, 36.82], [2.39, 4.3, 36.49], [4.1, 3.89, 36.32], [1.58, 3.89, 34.99], [4.91, 4.3, 34.83], [4.71, 5.99, 34.51], [2.21, 14.43, 34.34], [2.19, 1.15, 34.17], [2.39, 2.84, 33.85], [4.09, 3.25, 33.67], [1.58, 3.25, 32.35], [4.91, 2.84, 32.18], [4.71, 1.15, 31.86], [4.73, 14.43, 31.69], [2.2, 5.99, 31.52], [2.39, 4.3, 31.19], [4.1, 3.89, 31.03], [1.52, 3.88, 29.73], [4.85, 4.25, 29.49], [4.68, 5.94, 29.1], [2.19, 14.4, 29.07], [2.1, 1.12, 28.96], [2.24, 2.8, 28.59], [3.95, 3.18, 28.39], [1.29, 3.22, 27.16], [4.68, 2.6, 26.9], [4.83, 0.82, 26.79], [4.98, 14.16, 26.42], [2.43, 5.92, 26.04], [2.19, 4.12, 25.99], [3.63, 3.21, 25.7], [4.09, 10.39, 42.96], [2.67, 9.9, 42.37], [2.18, 8.3, 42.31], [2.29, 7.07, 42.25], [4.84, 13.12, 42.16], [4.9, 11.38, 41.88], [1.58, 11.02, 41.63], [4.09, 11.1, 40.31], [2.38, 11.54, 40.13], [2.22, 13.22, 39.82], [4.76, 7.19, 39.66], [4.74, 8.39, 39.5], [4.91, 10.09, 39.14], [1.57, 10.5, 38.97], [4.1, 10.49, 37.65], [2.39, 10.08, 37.48], [2.19, 8.39, 37.16], [2.22, 7.19, 36.99], [4.71, 13.23, 36.82], [4.91, 11.54, 36.49], [1.58, 11.13, 36.32], [4.1, 11.13, 34.99], [2.39, 11.54, 34.83], [2.2, 13.23, 34.51], [4.73, 7.19, 34.34], [4.71, 8.39, 34.17], [4.9, 10.08, 33.85], [1.57, 10.49, 33.67], [4.1, 10.49, 32.35], [2.39, 10.08, 32.18], [2.19, 8.39, 31.86], [2.22, 7.19, 31.69], [4.71, 13.23, 31.52], [4.91, 11.54, 31.19], [1.58, 11.13, 31.03], [4.16, 11.11, 29.68], [2.45, 11.52, 29.55], [2.25, 13.19, 29.17], [4.8, 7.15, 29.05], [4.87, 8.37, 28.99], [0.01, 10.04, 28.57], [1.71, 10.46, 28.4], [4.3, 10.36, 27.02], [2.6, 9.97, 26.98], [2.46, 8.19, 26.94], [2.44, 7.05, 26.58], [0.09, 13.0, 26.0], [0.22, 11.23, 25.78], [1.86, 10.69, 25.65]], "largest_force_eV_per_A": 0.054}, "notes_on_the_results": {"warnings": ["In the slab of Si₂CN₄, the elements' potentials have shifted from the bulk's by amounts that differ by 0.27 eV, and their mean places its edges.", "The crystals have begun to react or mix, and the values include that. These atoms have lost at least half of their shortest bonds to their own crystal, and are bonded to the other: 1 O of HfO₂ (from Hf to Si)."]}, "run_times": ["structure search with the learned potential PET-MAD and D3 (218 atoms): 867 s on 16 vCPUs (AMD EPYC).", "r²SCAN+rVV10 potentials and edges of a bulk crystal in our DFT code, 2 runs (12 to 14 atoms): 5 to 10 s each on 16 vCPUs (AMD EPYC, Intel Xeon).", "HSE06 band edges of a bulk crystal in our DFT code, 2 runs (12 to 14 atoms): 11 to 16 s each on 16 vCPUs (AMD EPYC).", "r²SCAN+rVV10 relaxation of a slab in our DFT code, 5 runs (98 to 218 atoms): 78 to 1,253 s each on 16 vCPUs (AMD EPYC, Intel Xeon).", "r²SCAN+rVV10 single point of a slab in our DFT code, 5 runs (98 to 218 atoms): 30 to 257 s each on 16 vCPUs (AMD EPYC, Intel Xeon)."]}